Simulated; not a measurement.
{"reaction": "GaF3 + In(CH3)3 → Ga(CH3)F2 + In(CH3)2F", "what": "Exchange of ligands in the gas: F on Ga changes places with CH3 on the In of In(CH3)3.", "about": "One reaction of two uncharged molecules in the gas. The first is a precursor for atomic layer or chemical vapour deposition, a fragment of one or the product of its earlier exchanges, and the other a co-reactant, etchant, by-product or radical that it may meet. Such reactions run where doses overlap, and are only analogues of those on a surface. The reaction was listed by rule, so the same pair may react faster in another way, and its molecules may never have been made. Each is taken as a monomer, though some, such as BH3 and many of Al's, dimerise. Formulas show which atoms are joined, and no multiple bonds.", "method": {"program": "PySCF 2.15.1, in Gaussian basis sets with density fitting. Elements beyond Kr have scalar-relativistic core potentials, and lighter ones no relativity.", "search": "The learned potential OrbMol-v2 searched each molecule's shapes, conformers and spins. It sought the path from random guesses with the bonds half made, and by drawing the free molecules together, and followed each saddle down on both sides. Isomers of one complex are taken to interconvert freely.", "structures": "The lowest few forms of each molecule and the lowest path's saddles were relaxed in ωB97X-D3(BJ), in def2-TZVP with def2-SVP on C and H. So were that path's intermediates, and the reactants' complex and the deepest one where the potential binds them by over 34 kJ/mol, in one whole spin. That functional also gave the harmonic vibrations (by finite differences), the dipoles, the Mayer bond orders and the Hirshfeld charges, whose free atoms are spherical, spin-restricted Hartree–Fock ones.", "energies": "Single points on those structures in def2-TZVPD, with no counterpoise correction. ωB97M-V is the main method, and each molecule has the spin that is lowest in it. Open shells are unrestricted, and so is a singlet saddle, pair's complex or molecule with a partly filled d shell, where ωB97X-D3(BJ) finds that lower. Those states were tested for stability only in that functional, from which the others start. The d⁰ molecules of Cr, Ru and Os were tested too, unless a doubt says otherwise, but are taken as open shells only where all four functionals prefer that by 8 kJ/mol or more, since exact exchange favours it. Other singlet molecules are restricted and untested. r²SCAN has no exact exchange, and usually puts barriers too low. Spin–orbit coupling is left out, but for the levels of free O, OH and halogen atoms, which are from separate first-order PBE0 runs in our DFT code.", "CCSD(T)": "On restricted Hartree–Fock orbitals with a frozen core, in def2-TZVPP, plus MP2's change on going to def2-QZVPP. It isn't extrapolated to a complete basis. Transition metals' outer s and p shells, and the d shells of Ga to Br and In to I, are correlated in these valence bases with no counterpoise correction, which overbinds their saddles and complexes (by up to 26 kJ/mol, or 39%, in a few tests in MP2).", "thermal_terms": "Ideal gases at 1 bar, of rigid rotors with unscaled harmonic vibrations, each in one conformer. The entropy of modes under about 100 cm⁻¹ is damped by Grimme's formula. All the methods share these terms.", "rates": "Transition-state theory from the free reactants over each saddle, with Eckart's tunnelling. That is in series with their meeting, as hard spheres 5 Å across, and with the products' parting, by detailed balance with such a meeting (or for a single product, with its falling apart at kT/h). They're forward rates, in the limit of high pressure, with any complex in a steady state. An error of 10 kJ/mol changes one eightfold at 300 °C. The shared entropies' error can be tenfold too, and isn't in the spread."}, "known_errors": ["Against measurements on small molecules, ωB97M-V missed three of our five marks. Its reaction enthalpies are off by 7 kJ/mol on average (8%) in 27 cases with no transition metal, which passed, and by 20 (24%) in 14 with one, which missed. Its 16 rates of abstraction are off threefold on average, which passed. Its 12 other rates are off twentyfold, and their changes between like cases by 106%, which missed. The worst are its only two of transition metals: Ti(NMe2)4 with NH3 is ten million times too slow, for no known reason, and Fe(CO)4 with H2, which changes spin, 20,000 times too fast. Its 20 activation energies are off by 7 kJ/mol (42%), which missed. In that order CCSD(T), which lacks that Ti case, is off by 6%, 16%, elevenfold, eightfold and 21%. Four more cases have no calculated rate. Nearly all the rates are of silanes and germanes, and none is of Mo, W, Ru, Rh or Ir, nor of an exchange between centres, a silylation, an addition to an oxo or a transfer of O.", "In 47 random cases with a rate, most of them small, a separate search from other random starts gave one over ten times higher in 1 (2%), by 300,000 times, and over ten times lower in 2.", "DFT refines only the potential's lowest saddle for a stage, unless that fails. "], "molecules": {"GaF3": {"spin": "singlet", "reacting_bonds": ["Ga–F 1.73 Å, order 1.06"], "charges_e": ["Ga +0.83"], "dipole_D": 0.02, "symmetry_number": 6}, "In(CH3)3": {"spin": "singlet", "reacting_bonds": ["In–C 2.15 Å, order 1.03"], "charges_e": ["In +0.60"], "dipole_D": 0.01, "symmetry_number": 6}, "Ga(CH3)F2": {"spin": "singlet", "reacting_bonds": ["Ga–C 1.93 Å, order 1.11"], "charges_e": ["Ga +0.69"], "dipole_D": 3.56, "symmetry_number": 2}, "In(CH3)2F": {"spin": "singlet", "reacting_bonds": ["In–F 1.98 Å, order 0.78"], "charges_e": ["In +0.68"], "dipole_D": 3.74, "symmetry_number": 2}}, "reaction_enthalpy_at_298_K_kJ_mol": {"ωB97M-V": -62.7, "PW6B95-D3(BJ)": -65.9, "PBE0-D3(BJ)": -63.3, "r²SCAN-D4": -66.8, "CCSD(T)": -57.4, "range": "9.4 kJ/mol, 15% of their mean size", "signs": "agree"}, "of_which_zero_point_kJ_mol": 3.2, "reaction_entropy_at_298_K_J_mol_K": 7.0, "ωB97M-V_reaction_free_energy_at_1_bar_kJ_mol": {"100 °C": -65.3, "200 °C": -66.0, "300 °C": -66.6, "400 °C": -67.2}, "paths": [{"whole_spin": "singlet", "tries": 64, "path": "The lowest found. A lower one may exist.", "stages": [{"no_barrier": "On the potential the free reactants can fall together into the products' complex with no barrier. ωB97X-D3(BJ) single points at 22 places on that approach, from +2 to -279 kJ/mol over those molecules in their lowest spins, show none over 4 kJ/mol, though one between two of them wouldn't show, and that functional and basis tend to bind more than ωB97M-V does."}], "lowest_complexes_found": [{"what": "the products' complex", "enthalpy_over_the_free_reactants_at_298_K_kJ_mol": {"ωB97M-V": -258.8, "PW6B95-D3(BJ)": -255.6, "PBE0-D3(BJ)": -250.4, "r²SCAN-D4": -268.3, "range": "17.9 kJ/mol, 7% of their mean size", "signs": "agree"}, "entropy_at_298_K_J_mol_K": -169.8, "parting": ["Ga–F 1.89 Å, order 0.58", "In–C 4.73 Å, order 0.00"], "forming": ["Ga–C 1.94 Å, order 1.11", "In–F 2.20 Å, order 0.29"], "other_bonds_between_the_two": ["F–In 2.21 Å, order 0.29"], "charge_on_the_first_reactants_atoms_e": -0.3}]}], "rates": {"no_saddle": "The methods enter only by the reaction's free energy, so their agreement says nothing of the rate's error.", "°C": [100, 200, 300, 400], "log10_rate_constant_cm3_per_molecule_and_s": {"hard spheres": [-9.6, -9.5, -9.5, -9.5]}, "ωB97M-V_log10_chance_per_collision": [0.0, 0.0, 0.0, 0.0], "ωB97M-V_limited_at_300_°C_by": "the reactants' meeting, so this is only a ceiling, and the need to line up can make the real rate far lower"}, "doubts": ["Some of these results are doubtful; see the notes after them."], "notes_on_the_results": {"doubts": ["At 100 °C and 1 bar a complex's free energy in ωB97M-V is 130 kJ/mol under both the free reactants' and the products'. So once collisions have cooled it the pair can be held there, and the products may come far more slowly than this rate, which counts only free reactants."]}, "run_times": ["search over shapes, conformers and spins, with the learned potential OrbMol-v2, 4 runs (4 to 13 atoms): 15 to 18 s each on 4 vCPUs (AMD EPYC, Intel Xeon).", "ωB97X-D3(BJ) relaxations and vibrations, and single points in four functionals, in PySCF, 4 runs (4 to 13 atoms): 86 to 356 s each on 4 vCPUs (AMD EPYC, Intel Xeon).", "search for a reaction's path, with the learned potential OrbMol-v2 (17 atoms): 242 s on 16 vCPUs (Intel Xeon).", "ωB97X-D3(BJ) single points along a path, in PySCF (17 atoms): 355 s on 8 vCPUs (AMD EPYC).", "ωB97X-D3(BJ) relaxation of a complex, its vibrations, and single points in four functionals, in PySCF (17 atoms): 1,805 s on 8 vCPUs (AMD EPYC).", "CCSD(T) in a triple-zeta basis, and MP2 in that and a quadruple-zeta one, in PySCF (4 atoms): 91 s on 4 vCPUs (Intel Xeon).", "CCSD(T) in a triple-zeta basis, and MP2 in that and a quadruple-zeta one, in PySCF, 3 runs (7 to 13 atoms): 100 to 517 s each on 8 vCPUs (AMD EPYC)."]}